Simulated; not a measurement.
{"series": "Diffusion of C along interfaces of W (bcc)", "what_changes": "the liner or cap", "about": "These values are gathered from the members' own records, and the series may have further members that aren't given here. A pair of members is compared in the methods that have both. The methods disagree on it if two put it in opposite orders, each by more than any stated margin, and it's otherwise too close to tell if one is within that margin. Signs are counted likewise. A percentage is null where the mean size is within the margin. Agreement between methods doesn't show that they're right.", "quantities": [{"quantity": "activation energy in the easiest direction, in eV", "methods_and_checks": ["r²SCAN forms and saddles in the DFT code, from a learned potential's search, with the other methods as single points on those structures, scaled to their own lattices. They're at 0 K, with one defect in a small periodic cell. Each activation energy counts from the lowest state in its own cell, so an interface that binds the mover can have a higher one than the crystal and still carry more. H, B, C, N and O were made to travel only as interstitials. Guests weren't tried inside the liner or cap. This sort missed its lab check, of activation energies along wires' interfaces. Differences between liners or caps were off by 0.39 eV, or 128% of their measured size. Real liners and caps are often amorphous, and ours are crystals."], "members": [{"member": "coherent interface of W(001) with TiN(001)", "r²SCAN": 2.26, "PBEsol": 2.18, "RPBE": 2.06}, {"member": "coincidence interface of W(001) with TiN(001)", "r²SCAN": 1.95, "PBEsol": 1.66, "RPBE": 1.81}, {"member": "coincidence interface of W(110) with N-terminated TiN(111)", "r²SCAN": 3.03, "PBEsol": 3.23, "RPBE": 2.86}], "agreement": {"margin": 0.05, "all methods": {"on_each_member's_sign": {"agree": 3, "disagree": 0}, "on_each_pair's_order": {"agree": 3, "disagree": 0}}, "PBEsol against r²SCAN": {"on_each_member's_sign": {"agree": 3, "disagree": 0}, "on_each_pair's_order": {"agree": 3, "disagree": 0}, "mean_difference": -0.0567, "mean_absolute_difference_as_percent_of_the_mean_size": 7.9, "mean_absolute_difference_in_changes_between_members_as_percent_of_their_mean_size": 45.4}, "RPBE against r²SCAN": {"on_each_member's_sign": {"agree": 3, "disagree": 0}, "on_each_pair's_order": {"agree": 3, "disagree": 0}, "mean_difference": -0.17, "mean_absolute_difference_as_percent_of_the_mean_size": 7.0, "mean_absolute_difference_in_changes_between_members_as_percent_of_their_mean_size": 5.6}}}, {"quantity": "segregation energy of the lowest state, in eV (negative where it's bound)", "methods_and_checks": ["r²SCAN forms and saddles in the DFT code, from a learned potential's search, with the other methods as single points on those structures, scaled to their own lattices. They're at 0 K, with one defect in a small periodic cell. Each activation energy counts from the lowest state in its own cell, so an interface that binds the mover can have a higher one than the crystal and still carry more. H, B, C, N and O were made to travel only as interstitials. Guests weren't tried inside the liner or cap. This sort missed its lab check, of activation energies along wires' interfaces. Differences between liners or caps were off by 0.39 eV, or 128% of their measured size. Real liners and caps are often amorphous, and ours are crystals."], "members": [{"member": "coherent interface of W(001) with TiN(001)", "r²SCAN": -1.53, "PBEsol": -1.51, "RPBE": -1.37}, {"member": "coincidence interface of W(001) with TiN(001)", "r²SCAN": -2.7, "PBEsol": -2.54, "RPBE": -2.45}, {"member": "coincidence interface of W(110) with N-terminated TiN(111)", "r²SCAN": -2.17, "PBEsol": -2.02, "RPBE": -1.9}], "agreement": {"margin": 0.05, "all methods": {"on_each_member's_sign": {"agree": 3, "disagree": 0}, "on_each_pair's_order": {"agree": 3, "disagree": 0}}, "PBEsol against r²SCAN": {"on_each_member's_sign": {"agree": 3, "disagree": 0}, "on_each_pair's_order": {"agree": 3, "disagree": 0}, "mean_difference": 0.11, "mean_absolute_difference_as_percent_of_the_mean_size": 5.2, "mean_absolute_difference_in_changes_between_members_as_percent_of_their_mean_size": 12.0}, "RPBE against r²SCAN": {"on_each_member's_sign": {"agree": 3, "disagree": 0}, "on_each_pair's_order": {"agree": 3, "disagree": 0}, "mean_difference": 0.227, "mean_absolute_difference_as_percent_of_the_mean_size": 10.6, "mean_absolute_difference_in_changes_between_members_as_percent_of_their_mean_size": 9.4}}}, {"quantity": "activation energy in the easiest direction less the perfect crystal's, in eV", "methods_and_checks": ["r²SCAN forms and saddles in the DFT code, from a learned potential's search, with the other methods as single points on those structures, scaled to their own lattices. They're at 0 K, with one defect in a small periodic cell. Each activation energy counts from the lowest state in its own cell, so an interface that binds the mover can have a higher one than the crystal and still carry more. H, B, C, N and O were made to travel only as interstitials. Guests weren't tried inside the liner or cap. This sort missed its lab check, of activation energies along wires' interfaces. Differences between liners or caps were off by 0.39 eV, or 128% of their measured size. Real liners and caps are often amorphous, and ours are crystals."], "members": [{"member": "coherent interface of W(001) with TiN(001)", "r²SCAN": 0.66, "PBEsol": 0.61, "RPBE": 0.58}, {"member": "coincidence interface of W(001) with TiN(001)", "r²SCAN": 0.35, "PBEsol": 0.09, "RPBE": 0.33}, {"member": "coincidence interface of W(110) with N-terminated TiN(111)", "r²SCAN": 1.42, "PBEsol": 1.67, "RPBE": 1.38}], "agreement": {"margin": 0.05, "all methods": {"on_each_member's_sign": {"agree": 3, "disagree": 0}, "on_each_pair's_order": {"agree": 3, "disagree": 0}}, "PBEsol against r²SCAN": {"on_each_member's_sign": {"agree": 3, "disagree": 0}, "on_each_pair's_order": {"agree": 3, "disagree": 0}, "mean_difference": -0.02, "mean_absolute_difference_as_percent_of_the_mean_size": 23.0, "mean_absolute_difference_in_changes_between_members_as_percent_of_their_mean_size": 47.7}, "RPBE against r²SCAN": {"on_each_member's_sign": {"agree": 3, "disagree": 0}, "on_each_pair's_order": {"agree": 3, "disagree": 0}, "mean_difference": -0.0467, "mean_absolute_difference_as_percent_of_the_mean_size": 5.8, "mean_absolute_difference_in_changes_between_members_as_percent_of_their_mean_size": 5.6}}}, {"quantity": "activation energy of that mover's dilute flux in the easiest direction less the perfect crystal's, in eV (with the segregation energy counted)", "methods_and_checks": ["r²SCAN forms and saddles in the DFT code, from a learned potential's search, with the other methods as single points on those structures, scaled to their own lattices. They're at 0 K, with one defect in a small periodic cell. Each activation energy counts from the lowest state in its own cell, so an interface that binds the mover can have a higher one than the crystal and still carry more. H, B, C, N and O were made to travel only as interstitials. Guests weren't tried inside the liner or cap. This sort missed its lab check, of activation energies along wires' interfaces. Differences between liners or caps were off by 0.39 eV, or 128% of their measured size. Real liners and caps are often amorphous, and ours are crystals."], "members": [{"member": "coherent interface of W(001) with TiN(001)", "r²SCAN": -0.88, "PBEsol": -0.9, "RPBE": -0.79}, {"member": "coincidence interface of W(001) with TiN(001)", "r²SCAN": -2.35, "PBEsol": -2.45, "RPBE": -2.13}, {"member": "coincidence interface of W(110) with N-terminated TiN(111)", "r²SCAN": -0.75, "PBEsol": -0.35, "RPBE": -0.52}], "agreement": {"margin": 0.05, "all methods": {"on_each_member's_sign": {"agree": 3, "disagree": 0}, "on_each_pair's_order": {"agree": 3, "disagree": 0}}, "PBEsol against r²SCAN": {"on_each_member's_sign": {"agree": 3, "disagree": 0}, "on_each_pair's_order": {"agree": 3, "disagree": 0}, "mean_difference": 0.0933, "mean_absolute_difference_as_percent_of_the_mean_size": 13.1, "mean_absolute_difference_in_changes_between_members_as_percent_of_their_mean_size": 31.3}, "RPBE against r²SCAN": {"on_each_member's_sign": {"agree": 3, "disagree": 0}, "on_each_pair's_order": {"agree": 3, "disagree": 0}, "mean_difference": 0.18, "mean_absolute_difference_as_percent_of_the_mean_size": 13.6, "mean_absolute_difference_in_changes_between_members_as_percent_of_their_mean_size": 8.8}}}]}